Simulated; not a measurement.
{"title": "Ordered monolayers of R–OH (R = dodecyl) on bare rutile TiO₂(110)", "method": "Plane-wave PAW DFT in VASP 6.6.1, at 0 K with no vibrations. rev-vdW-DF2 relaxed the structures, and r²SCAN+rVV10, optB88-vdW and BEEF-vdW are single points on those. The three vdW-DFs use VASP's recommended PAW datasets at 500 eV, and r²SCAN+rVV10 harder ones at 600 eV. The single points have real-space projectors, a dipole correction and on a metal a finer mesh of k-points than the relaxations. Smearing is Gaussian, of 0.15 eV on a metal and otherwise 0.03, and energies are extrapolated to none. At each density, rigid molecules with extended chains were packed from random starts, the learned potential PET-MAD-S with D3 relaxed and varied the best of those, and DFT relaxed the lowest few. The free molecule is the lowest of up to four conformers, with its chain extended. A second search on the potential began from the lowest arrangements of the heads and their protons that it had found with ethyl tails.", "known_errors": "This kind of calculation missed our marks against measured monolayers, each of which was compared at its measured density, or else at the one with the lowest energy per molecule. For 33 layers the change of work function was off by 0.5 to 0.6 eV (69 to 87%, by the functional), mostly too negative, which is about as poor as guessing one value. Only 8 of those were measured from a clean face, and there rev-vdW-DF2 was off by 0.4 eV (56%). The tilts of 22 were off by 23° (109%), mostly too large. The thicknesses of 13 were off by 18%, and the densities of 18 by 19%, both mostly too small. The energies are unchecked. A second, harder search of 55 random layers found a packing over 0.1 eV lower for 3 of them, by up to 0.3 eV (16%). It moved their changes of work function, which depend strongly on the packing, by about 0.14 eV (12%) on average, and by up to 1.6 eV. Finer k-points moved 16 layers' energies by at most 0.02 eV (0.3% on average). The layer is a perfect crystal with at most three molecules in its cell, on a flat face. So small a cell can space the heads unevenly, which overstates a layer's crowding. A real layer has disordered chains, domains and pinholes, and may rebuild the face, as thiolates do on Cu, Ag and Au by binding adatoms. The search started from the stated form of the head, with acidic protons free to move, so another form may be lower. No barrier to forming the layer, or to its falling apart, was calculated. The energies leave out the entropy that a gas loses on binding, and any solvent, so they don't by themselves say which density forms. ", "face": {"name": "bare rutile TiO₂(110)", "made": "The slab was cut from the bulk crystal, with 3 trilayers, of which the lowest is held. Its back has split water, which stands in for the crystal below. It keeps the lattice constants of r²SCAN+rVV10, and was relaxed again in each layer's own cell.", "caveat": "Binding on this face swings with the number of layers. On the bare slab, split water is bound about 0.1 eV (8%) more strongly than the mean for six and seven layers, and NH₃ within 2% of it. The slab's highest filled level lies in its lower half, about 0.3 eV inside the upper half's gap."}, "molecule": {"formula": "C₁₂H₂₆O", "smiles": "OCCCCCCCCCCCC", "R": "dodecyl"}, "equation": "R–OH → RO* + H*", "notation": "* marks what is on the face, and a negative energy is downhill from the clean face and the gas. The H* is on one of the face's anions. A tilt is from the face's normal, and the thickness runs from the clean face's highest atom to each molecule's highest, both other than H, and is averaged over the cell's molecules. The change of work function is that of the vacuum level over the face, against that under the slab. It leaves out band bending.", "layers": [{"molecules_per_nm²": 5.23, "area_per_molecule_Å²": 19.1, "molecules_in_the_cell": 2, "k_points": "3×3", "energy_of_the_equation_per_molecule_eV": {"rev-vdW-DF2": -1.84, "r²SCAN+rVV10": -1.94, "optB88-vdW": -2.34, "BEEF-vdW": -1.35}, "energy_per_area_in_rev-vdW-DF2_eV_per_nm²": -9.6, "change_of_work_function_eV": {"rev-vdW-DF2": -1.67, "r²SCAN+rVV10": -1.65, "optB88-vdW": -1.67, "BEEF-vdW": -1.61}, "tilt_of_each_tail_degrees": [27, 26], "thickness_Å": 14.8, "gauche_bonds_within_the_cell's_tails": 0, "each_molecule's_bonds_to_the_face_Å": ["none", "O–Ti 1.86"], "packings_relaxed_with_the_potential": 459, "DFT's_other_packings_above_it_eV_per_molecule": [0.18, 0.21], "notes_on_the_results": {"doubts": ["Not every molecule has a bond to the face, going by distances.", "Protons moved as it relaxed. In each cell the molecules have given 1 to the face, where by the equation they give 2. The values are of the relaxed structure."]}}, {"molecules_per_nm²": 3.49, "area_per_molecule_Å²": 28.7, "molecules_in_the_cell": 2, "k_points": "2×3", "energy_of_the_equation_per_molecule_eV": {"rev-vdW-DF2": -2.13, "r²SCAN+rVV10": -2.27, "optB88-vdW": -2.61, "BEEF-vdW": -1.55}, "energy_per_area_in_rev-vdW-DF2_eV_per_nm²": -7.4, "change_of_work_function_eV": {"rev-vdW-DF2": -1.68, "r²SCAN+rVV10": -1.68, "optB88-vdW": -1.68, "BEEF-vdW": -1.62}, "tilt_of_each_tail_degrees": [53, 55], "thickness_Å": 10.1, "gauche_bonds_within_the_cell's_tails": 0, "each_molecule's_bonds_to_the_face_Å": ["O–Ti 2.29", "O–Ti 1.87"], "packings_relaxed_with_the_potential": 465, "DFT's_other_packings_above_it_eV_per_molecule": [0.0, 0.08], "notes_on_the_results": {"doubts": ["Protons moved as it relaxed. In each cell the molecules have given 1 to the face, where by the equation they give 2. The values are of the relaxed structure."]}}, {"molecules_per_nm²": 2.61, "area_per_molecule_Å²": 38.3, "molecules_in_the_cell": 1, "k_points": "3×3", "energy_of_the_equation_per_molecule_eV": {"rev-vdW-DF2": -2.02, "r²SCAN+rVV10": -2.18, "optB88-vdW": -2.51, "BEEF-vdW": -1.53}, "energy_per_area_in_rev-vdW-DF2_eV_per_nm²": -5.3, "change_of_work_function_eV": {"rev-vdW-DF2": -1.29, "r²SCAN+rVV10": -1.28, "optB88-vdW": -1.28, "BEEF-vdW": -1.22}, "tilt_of_each_tail_degrees": [63], "thickness_Å": 7.7, "gauche_bonds_within_the_cell's_tails": 0, "each_molecule's_bonds_to_the_face_Å": ["O–Ti 1.83"], "packings_relaxed_with_the_potential": 224, "DFT's_other_packings_above_it_eV_per_molecule": [0.03, 0.05]}], "between_the_densities": {"molecules_per_nm²_with_the_lowest_energy_per_molecule": {"rev-vdW-DF2": 3.49, "r²SCAN+rVV10": 3.49, "optB88-vdW": 3.49, "BEEF-vdW": 3.49}, "one_density_is_within_0.05_eV_of_the_lowest_in_every_method": true, "energy_of_each_added_molecule_eV": {"from 2.61 to 3.49 per nm²": {"rev-vdW-DF2": -2.5, "r²SCAN+rVV10": -2.5, "optB88-vdW": -2.9, "BEEF-vdW": -1.6}, "from 3.49 to 5.23 per nm²": {"rev-vdW-DF2": -1.3, "r²SCAN+rVV10": -1.3, "optB88-vdW": -1.8, "BEEF-vdW": -1.0}}, "note": "An added molecule's energy is a small difference between two layers, which magnifies their errors several times."}, "structure_of_one_layer": {"molecules_per_nm²": 3.49, "cell_Å": [[7.142, 5.23, 0.0], [-3.83, 5.23, 0.0], [0.0, 0.0, 48.0]], "atoms_Å": ["O 3.42 10.30 1.39 held", "H -3.14 5.73 1.00 held", "O -1.92 2.62 2.00 held", "H 4.75 8.48 1.43 held", "Ti 0.00 0.00 3.27 held", "Ti -0.72 3.49 3.27 held", "O 0.44 1.90 3.27 held", "O -1.89 5.08 3.27 held", "O -1.92 2.62 4.54 held", "O -3.79 5.25 5.31", "Ti -1.91 2.61 6.68", "Ti -2.59 6.13 6.65", "O -1.46 4.51 6.58", "O 0.04 2.46 6.59", "O -3.85 5.20 7.88", "O -1.95 2.63 8.55", "Ti -3.85 5.27 9.74", "Ti -0.67 3.58 9.87", "O 0.44 1.90 9.82", "O -1.94 5.06 9.93", "O -1.83 2.55 11.18", "O -1.35 6.81 1.39 held", "H -0.76 7.48 1.00 held", "O 0.47 4.36 2.00 held", "H -0.01 5.00 1.43 held", "Ti 2.38 1.74 3.27 held", "Ti 1.66 5.23 3.27 held", "O 2.82 3.64 3.27 held", "O 0.49 6.82 3.27 held", "O 0.47 4.36 4.54 held", "O -1.45 6.96 5.32", "Ti 0.48 4.36 6.61", "Ti -0.29 7.81 6.53", "O 0.92 6.26 6.55", "O 2.42 4.20 6.57", "O -1.41 6.98 7.88", "O 0.48 4.39 8.55", "Ti -1.45 7.00 10.02", "Ti 1.66 5.24 10.04", "O 2.88 3.65 9.96", "O 0.51 6.87 10.00", "O 0.46 4.34 11.10", "O 1.03 8.56 1.39 held", "H 1.62 9.22 1.00 held", "O 2.85 6.10 2.00 held", "H 2.37 6.74 1.43 held", "Ti 4.76 3.49 3.27 held", "Ti 4.04 6.97 3.27 held", "O 5.20 5.38 3.27 held", "O 2.87 8.56 3.27 held", "O 2.85 6.10 4.54 held", "O 0.94 8.71 5.30", "Ti 2.86 6.10 6.62", "Ti 2.16 9.60 6.41", "O 3.29 8.00 6.54", "O 4.80 5.94 6.56", "O 0.96 8.71 7.83", "O 2.86 6.13 8.57", "Ti 0.94 8.71 9.61", "Ti 3.96 6.95 9.93", "O 5.19 5.35 9.95", "O 2.86 8.59 10.02", "O 2.87 6.11 11.14", "O 3.24 10.93 11.99", "C 2.65 10.29 13.15", "C 3.10 8.86 13.35", "C 2.59 8.29 14.68", "C 2.90 6.81 14.85", "C 2.43 6.26 16.20", "C 2.71 4.77 16.39", "C 2.24 4.24 17.75", "C 2.52 2.75 17.96", "C 2.07 2.23 19.32", "C 2.36 0.75 19.54", "C 1.91 0.22 20.90", "C 2.25 -1.25 21.10", "H 1.55 10.34 13.00", "H 2.90 10.91 14.03", "H 4.20 8.81 13.31", "H 2.74 8.23 12.52", "H 1.49 8.45 14.75", "H 3.03 8.86 15.52", "H 2.44 6.24 14.02", "H 3.99 6.65 14.75", "H 1.34 6.44 16.31", "H 2.91 6.83 17.02", "H 3.79 4.58 16.27", "H 2.21 4.20 15.58", "H 2.74 4.81 18.55", "H 1.16 4.43 17.86", "H 2.01 2.17 17.16", "H 3.60 2.55 17.83", "H 0.98 2.41 19.44", "H 2.56 2.82 20.12", "H 3.45 0.57 19.42", "H 1.87 0.16 18.74", "H 2.38 0.82 21.70", "H 0.82 0.37 21.00", "H 1.80 -1.88 20.31", "H 1.90 -1.63 22.07", "H 3.35 -1.41 21.06", "O 9.41 6.95 11.88", "C 10.25 7.50 12.89", "C 9.97 6.83 14.22", "C 10.30 5.34 14.26", "C 9.86 4.69 15.57", "C 10.18 3.21 15.68", "C 9.73 2.60 17.01", "C 10.03 1.11 17.15", "C 9.60 0.53 18.49", "C 9.91 -0.96 18.63", "C 9.51 -1.56 19.97", "C 9.81 -3.06 20.07", "C 9.48 -3.67 21.43", "H 10.08 8.59 12.94", "H 11.31 7.32 12.59", "H 8.89 6.98 14.46", "H 10.53 7.36 15.01", "H 11.39 5.20 14.11", "H 9.83 4.82 13.40", "H 10.33 5.23 16.42", "H 8.77 4.84 15.70", "H 11.27 3.06 15.56", "H 9.71 2.66 14.84", "H 8.64 2.77 17.13", "H 10.21 3.15 17.84", "H 9.54 0.56 16.33", "H 11.12 0.95 17.02", "H 10.09 1.08 19.31", "H 8.51 0.69 18.62", "H 10.99 -1.12 18.47", "H 9.40 -1.52 17.81", "H 8.43 -1.39 20.15", "H 10.03 -1.03 20.79", "H 9.25 -3.59 19.27", "H 10.88 -3.22 19.84", "H 10.08 -3.21 22.22", "H 9.68 -4.75 21.44", "H 8.42 -3.52 21.68", "H -3.01 6.12 12.19", "H -1.26 1.89 11.65"]}, "run_times": ["rev-vdW-DF2 relaxation of a molecule in VASP, with the learned potential PET-MAD-S choosing the steps, 2 runs (39 atoms): 307 to 348 s each on 32 vCPUs (AMD EPYC).", "single points of a molecule in VASP, in rev-vdW-DF2, optB88-vdW, BEEF-vdW (39 atoms): 486 s on 32 vCPUs (AMD EPYC).", "single points of a molecule in VASP, in r²SCAN+rVV10 (39 atoms): 448 s on 32 vCPUs (AMD EPYC).", "search over packings with the learned potential PET-MAD-S and D3, 12 runs (60 to 141 atoms): 531 to 1,580 s each on 32 vCPUs (AMD EPYC, Intel Xeon).", "rev-vdW-DF2 relaxation in VASP, with the learned potential PET-MAD-S choosing the steps, 12 runs (63 to 141 atoms): 602 to 1,239 s each on 32 vCPUs (AMD EPYC, Intel Xeon).", "rev-vdW-DF2 relaxation in VASP, with the learned potential PET-MAD-S choosing the steps, 4 runs (42 atoms): 892 to 1,228 s each on 16 vCPUs (AMD EPYC).", "single points in VASP, in rev-vdW-DF2, optB88-vdW, BEEF-vdW, 4 runs (63 to 141 atoms): 540 to 929 s each on 32 vCPUs (AMD EPYC).", "single points in VASP, in r²SCAN+rVV10, 6 runs (42 to 141 atoms): 689 to 1,619 s each on 32 vCPUs (AMD EPYC, Intel Xeon).", "single points in VASP, in rev-vdW-DF2, with spin, 3 runs (81 to 141 atoms): 707 to 1,061 s each on 32 vCPUs (AMD EPYC).", "single points in VASP, in rev-vdW-DF2, optB88-vdW, BEEF-vdW, 2 runs (42 atoms): 888 to 928 s each on 16 vCPUs (AMD EPYC, Intel Xeon).", "search over packings with the learned potential PET-MAD-S and D3, 6 runs (51 to 81 atoms): 182 to 654 s each on 16 vCPUs (AMD EPYC)."]}